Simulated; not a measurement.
{"formula": "Ag2Se2O7", "space_group": "P-1", "property": "orbital make-up of the electronic states", "method": {"name": "r²SCAN, with Löwdin's projections of the states", "program": "our DFT code", "known_error": "In our tests on 61 crystals, our DFT code and VASP agreed within 0.05 eV on a centre and 1 point on a share nine times in ten, but another choice of orbitals often changes a share by 10 to 60% of itself, and typically moves a centre by 0.1 eV, or by 0.3 for an early metal's d and 0.7 for a metal's p."}, "notes": ["Our DFT code projects the states on free atoms' orbitals, made orthogonal by Löwdin's method, and our own script averages over energy, so counts and shares are approximate.", "A shell's centre is the mean energy of the middle 80% of its filled states, over all its element's atoms, and its marks are the means around their 10% and 90% points. Its count includes its share of the bonds, so a formally empty shell has one too.", "What a shell has below the lowest energy that is counted, as in the 2s bands of N, O and F, is left out, so its count can be short.", "Energies are from the valence-band top, and states are counted down to −12 eV. A shell may have gaps between its marks, so its centre is a mean and needn't be a level. Weight in a distant band can pull a mark far out, and the centre too.", "The shares of the highest filled and the lowest empty state are means over any states that are degenerate with them. Those within 0.3 eV can differ, since a flatter band nearby can outweigh that state.", "These states are calculated without spin–orbit coupling, which would split Se 4p.", "The remaining notes are on the crystal's structure and ground state.", "r²SCAN puts Cu's and Ag's filled d levels too high, so such a compound's gap is typically 0.8 to 1.5 eV too narrow, and can close."], "caution": "Some of these results are doubtful; see the notes after them.", "values": {"filled_shells": {"Ag 4d": {"electrons_per_atom": 9.9, "centre_eV": -1.11, "lower_mark_eV": -2.9, "upper_mark_eV": -0.3}, "Se 4p": {"electrons_per_atom": 1.4, "centre_eV": -6.62, "lower_mark_eV": -8.1, "upper_mark_eV": -3.7}, "O 2p": {"electrons_per_atom": 4.7, "centre_eV": -3.78, "lower_mark_eV": -7.1, "upper_mark_eV": -1.6}}, "shares_within_0.3_eV_of_the_valence_band_top_percent": {"Ag 4d": 69, "O 2p": 28, "Se 4p": 1, "the rest": 2}, "shares_within_0.3_eV_of_the_conduction_band_bottom_percent": {"O 2p": 25, "Ag 4d": 1, "the rest": 73}, "shares_of_the_highest_filled_state_percent": {"Ag 4d": 68, "O 2p": 30, "the rest": 2}, "shares_of_the_lowest_empty_state_percent": {"O 2p": 22, "Ag 4d": 2, "the rest": 76}}, "structure": {"cell": {"a": 7.058, "b": 6.978, "c": 7.092, "alpha": 65.54, "beta": 84.67, "gamma": 81.64}, "sites": [["Ag", "2i", 0.0898, 0.2611, 0.2444], ["Ag", "2i", 0.3789, 0.7146, 0.4148], ["Se", "2i", 0.1171, 0.2339, 0.728], ["Se", "2i", 0.3979, 0.7986, 0.8715], ["O", "2i", 0.035, 0.865, 0.3568], ["O", "2i", 0.0243, 0.3586, 0.8702], ["O", "2i", 0.2623, 0.7374, 0.7361], ["O", "2i", 0.2567, 0.0175, 0.9171], ["O", "2i", 0.2653, 0.3589, 0.5403], ["O", "2i", 0.4116, 0.1007, 0.2593], ["O", "2i", 0.4295, 0.6369, 0.111]], "relaxed_in": "r²SCAN", "starting_structure": "a guess, made by putting other elements into another crystal's structure, and relaxing or resizing it with learned potentials"}, "ground_state": {"method": "r²SCAN", "program": "our DFT code", "energy_above_hull_meV_per_atom": 20, "magnetic_order": "none"}, "notes_on_the_results": {"notes": ["The rest of the states lies in shells that aren't named, such as most elements' outer s, or in no orbital, as between the atoms. At the conduction-band bottom it is so large that the named shells are a poor description. Most metals' empty p shells aren't projected on, so their neighbours' counts and shares take in part of that weight.", "The remaining notes are on the crystal's structure and ground state.", "Learned potentials relaxed some other structures of this formula and put them higher, and DFT didn't calculate them, so one may still be lower."]}, "run_times": {"this_property": ["Our DFT code, r²SCAN single point with density of states (22 atoms, 4×4×4 k-mesh, 648-point k-mesh for the density of states): 86 s on 16 vCPUs (AMD EPYC)."]}}